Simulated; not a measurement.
{"series": "Reactions of WCl5 in the gas: abstraction at W–Cl", "what_changes": "the other molecule", "about": "These values are gathered from the members' own records, and the series may have further members that aren't given here. A pair of members is compared in the methods that have both. The methods disagree on it if two put it in opposite orders, each by more than any stated margin, and it's otherwise too close to tell if one is within that margin. Signs are counted likewise. A percentage is null where the mean size is within the margin. Agreement between methods doesn't show that they're right.", "quantities": [{"quantity": "the reaction's enthalpy at 298 K, in kJ/mol", "methods_and_checks": ["Single points in def2-TZVPD in PySCF, on ωB97X-D3(BJ) structures (or in a few cases ωB97X-V's) that the learned potential OrbMol-v2 proposed, with harmonic thermal terms. Each is one reaction of free molecules in the gas, which was listed by rule, and the pair may react faster in another way. Against measurements on small molecules, ωB97M-V missed three of our five marks. Its reaction enthalpies are off by 7 kJ/mol on average (8%) in 27 cases with no transition metal, which passed, and by 20 (24%) in 14 with one, which missed. Its 16 rates of abstraction are off threefold on average, which passed. Its 12 other rates are off twentyfold, and their changes between like cases by 106%, which missed. The worst are its only two of transition metals: Ti(NMe2)4 with NH3 is ten million times too slow, for no known reason, and Fe(CO)4 with H2, which changes spin, 20,000 times too fast. Its 20 activation energies are off by 7 kJ/mol (42%), which missed. In that order CCSD(T), which lacks that Ti case, is off by 6%, 16%, elevenfold, eightfold and 21%. Four more cases have no calculated rate. Nearly all the rates are of silanes and germanes, and none is of Mo, W, Ru, Rh or Ir, nor of an exchange between centres, a silylation, an addition to an oxo or a transfer of O."], "members": [{"member": "WCl5 + CH3 → WCl4 + CH3Cl (WCl4 as a triplet)", "note": "Its own record has doubts.", "ωB97M-V": -108.8, "PW6B95-D3(BJ)": -94.0, "PBE0-D3(BJ)": -93.2, "r²SCAN-D4": -64.2}, {"member": "WCl5 + GeH3 → WCl4 + GeH3Cl (WCl4 as a triplet)", "note": "Its own record has doubts.", "ωB97M-V": -161.9, "PW6B95-D3(BJ)": -148.3, "PBE0-D3(BJ)": -147.5, "r²SCAN-D4": -130.2}, {"member": "WCl5 + H → WCl4 + HCl (WCl4 as a triplet)", "note": "Its own record has doubts.", "ωB97M-V": -185.1, "PW6B95-D3(BJ)": -168.0, "PBE0-D3(BJ)": -165.3, "r²SCAN-D4": -155.3}, {"member": "WCl5 + SiCl3 → WCl4 + SiCl4 (WCl4 as a triplet)", "note": "Its own record has doubts.", "ωB97M-V": -218.1, "PW6B95-D3(BJ)": -189.3, "PBE0-D3(BJ)": -188.8, "r²SCAN-D4": -172.4}, {"member": "WCl5 + SiH3 → WCl4 + SiH3Cl (WCl4 as a triplet)", "note": "Its own record has doubts.", "ωB97M-V": -215.5, "PW6B95-D3(BJ)": -193.9, "PBE0-D3(BJ)": -189.4, "r²SCAN-D4": -172.6}], "agreement": {"margin": 4.0, "all methods": {"on_each_member's_sign": {"agree": 5, "disagree": 0}, "on_each_pair's_order": {"agree": 9, "disagree": 0, "too_close_to_tell": 1}}, "PW6B95-D3(BJ) against ωB97M-V": {"on_each_member's_sign": {"agree": 5, "disagree": 0}, "on_each_pair's_order": {"agree": 9, "disagree": 0, "too_close_to_tell": 1}, "mean_difference": 19.2, "mean_absolute_difference_as_percent_of_the_mean_size": 10.8, "mean_absolute_difference_in_changes_between_members_as_percent_of_their_mean_size": 13.7}, "PBE0-D3(BJ) against ωB97M-V": {"on_each_member's_sign": {"agree": 5, "disagree": 0}, "on_each_pair's_order": {"agree": 9, "disagree": 0, "too_close_to_tell": 1}, "mean_difference": 21.0, "mean_absolute_difference_as_percent_of_the_mean_size": 11.8, "mean_absolute_difference_in_changes_between_members_as_percent_of_their_mean_size": 14.8}, "r²SCAN-D4 against ωB97M-V": {"on_each_member's_sign": {"agree": 5, "disagree": 0}, "on_each_pair's_order": {"agree": 9, "disagree": 0, "too_close_to_tell": 1}, "mean_difference": 38.9, "mean_absolute_difference_as_percent_of_the_mean_size": 21.9, "mean_absolute_difference_in_changes_between_members_as_percent_of_their_mean_size": 16.4}}}]}